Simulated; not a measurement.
{"property": "nucleation of a metal on a surface: a small cluster, flat against heaped", "metal": "Nb", "atoms": 5, "substrate": "Ir(111)", "series": ["Nb clusters on Ir(111), by the number of atoms", "Clusters of 5 atoms on Ir(111), by the metal", "Clusters of 5 Nb atoms, by the substrate"], "slab": "The slab was cut from the bulk crystal, and its lowest 32 atoms are held. Its cell has 64 atoms.", "method": "Plane-wave PAW DFT, with a dipole correction, a 3×3 k-mesh and 0.15 eV of Gaussian smearing, from which the energies are extrapolated to none. r²SCAN+rVV10 (cutoff 570 eV) chose the structures. RPBE (420 eV) and PBEsol (420 eV) relaxed those again wherever they give a value, with no wider search. Each of these has its own lattice constant. In the DFT code each final energy had a search for lower electronic states with collinear spins, which doesn't try every magnetic order. There is no spin–orbit, zero-point or thermal term, and no vibrations were calculated. The free atom is in each method's lowest state, which needn't be the real atom's.", "search": "The learned potentials PET-MAD-S v1.6.0 and PET-OMat-S v1.0.0 (with D3) relaxed 200 random, grown and altered starts, and any that split or came within 4.3 Å of its periodic image was dropped. r²SCAN+rVV10 at 450 eV on a 2×2 k-mesh shifted off Γ began to relax 12 of their low structures, and went on with 3, of which 2 had the full settings. A potential also chose some of the relaxations' steps, but every structure here ends on DFT's own forces (at most 0.06 eV/Å, or 0.08 in the other relaxed methods).", "definitions": "A cluster is heaped if an atom sits on top of others, or stands over 1.2 Å above one and clearly further from the slab, so an upright one counts. Any other is called flat, and can be tilted, puckered or even three-dimensional. Either may be a saddle. One under which a bond of the slab has parted counts apart, as reacted. Reactions, alloying and defects weren't searched for. But for their difference, the energies are of the lower of flat and heaped, and a positive binding is a gain.", "known_errors": "This method missed our own marks against measurements. In r²SCAN+rVV10, dimers' binding on metals had a median error of 47% (0.09 eV; always guessing the measured median gives 34%), too strong in 6 of 14, with the right sign in 10 of 11 changes over 0.1 eV. Lone atoms' binding, nearly all on metals, had a median error of 26% (0.53 eV; always guessing the measured median gives 15%), too strong in 21 of 26, with the right sign in 48 of 62 changes over 0.1 eV. Whether the flat cluster of six is the lower gave the observed wetting in 50 of 59 pairs, and wrongly said 'wets' in 9 and 'does not wet' in 0, while guessing that metals alone are wetted gets 50. No nitride, silica or passivated face was among these. A search of twice the effort from another seed, on 25 random pairs of this sort, ended over 0.1 eV lower for 8 of 129 structures and as much higher for 1 (by at most 1.2 eV, or 11% of that one's binding against free atoms). It found 6 forms that the first hadn't, and missed 3. With a denser mesh (and a metal one layer thicker) or a wider sheet, the binding per atom of 12 clusters of four against free atoms moved by at most 0.09 eV (2%). Heaped less flat moved by at most 0.11 eV (10% of its mean size), but for one case whose new search missed the lowest heap, by 2.0 eV.", "doubts": ["Some of these results are doubtful; see the notes after them."], "energies_eV": {"heaped less flat, for the whole cluster (positive if flat is lower)": {"r²SCAN+rVV10": 1.25, "RPBE": 0.91, "PBEsol": 1.08}, "binding per atom, against lone adatoms": {"r²SCAN+rVV10": -0.34, "RPBE": -0.33, "PBEsol": -0.27}, "binding of the last atom, against a lone adatom": {"r²SCAN+rVV10": -0.28, "RPBE": -0.25, "PBEsol": -0.15}, "energy per atom over the bulk metal": {"r²SCAN+rVV10": 0.02, "RPBE": 0.14, "PBEsol": 0.19}, "binding per atom, against free atoms": {"r²SCAN+rVV10": 6.74, "RPBE": 6.25, "PBEsol": 7.52}, "binding against two clusters, of 3 and 2 atoms": {"r²SCAN+rVV10": -0.12, "RPBE": -0.16, "PBEsol": 0.04}}, "agreement_on_the_sign": {"heaped less flat, for the whole cluster (positive if flat is lower)": "all 3 methods agree", "binding per atom, against lone adatoms": "all 3 methods agree"}, "structures_in_r²SCAN+rVV10": {"surface_cell_ang": [[10.84, 0.0], [5.42, 9.39]], "flat": {"shape": "planar", "raised_atoms": 0, "distances_between_neighbours_ang": [2.79, 2.79, 2.81, 2.81, 2.92, 2.92, 2.98], "each_atom's_nearest_in_the_slab_ang": ["Ir 2.46, Ir 2.49, Ir 2.57", "Ir 2.50, Ir 2.52, Ir 2.63", "Ir 2.64, Ir 2.72, Ir 2.72", "Ir 2.46, Ir 2.49, Ir 2.57", "Ir 2.50, Ir 2.52, Ir 2.63"], "heights_over_the_clean_slab's_highest_atom_but_H_ang": [2.02, 2.09, 2.32, 2.02, 2.09], "largest_move_of_a_slab_atom_but_H_ang": 0.16, "bader_charge_e": 3.73, "atoms'_Hirshfeld_moments_muB": [0.7, 0.4, 0.8, 0.7, 0.4], "moment_of_the_cell_muB": 3.3, "work_function_eV": 3.54, "binding_within_the_cluster_lifted_off_and_frozen_eV": 11.29, "binding_of_that_frozen_cluster_to_the_slab_eV": 22.42, "distance_to_its_periodic_image_ang": 5.3, "atoms_from_its_middle_ang": ["Nb 0.43 -2.94 -0.09", "Nb 0.58 2.05 -0.02", "Nb -0.74 -0.42 0.21", "Nb -2.34 1.84 -0.09", "Nb 2.07 -0.53 -0.02"], "nearest_slab_atoms_ang": ["Ir -2.22 0.25 -1.96", "Ir -0.89 -2.05 -1.96", "Ir -3.62 2.67 -2.05", "Ir 0.51 -4.47 -2.05", "Ir 1.93 2.70 -2.02", "Ir 3.30 0.32 -2.02", "Ir 1.92 -2.09 -1.99", "Ir -0.85 2.70 -1.99", "Ir 0.54 0.31 -1.98"]}, "heaped": {"shape": "three-dimensional", "raised_atoms": 1, "distances_between_neighbours_ang": [2.62, 2.62, 2.66, 2.67, 2.96, 2.96, 3.01, 3.01], "each_atom's_nearest_in_the_slab_ang": ["Ir 2.52, Ir 2.55, Ir 2.56", "Ir 2.53, Ir 2.56, Ir 2.60", "Ir 2.53, Ir 2.56, Ir 2.60", "Ir 2.52, Ir 2.55, Ir 2.56", "Ir 3.89"], "heights_over_the_clean_slab's_highest_atom_but_H_ang": [2.07, 2.15, 2.15, 2.07, 3.7], "largest_move_of_a_slab_atom_but_H_ang": 0.28, "bader_charge_e": 3.32, "atoms'_Hirshfeld_moments_muB": [0.2, -0.2, 0.2, -0.2, 0.0], "moment_of_the_cell_muB": 0.0, "work_function_eV": 3.45, "binding_within_the_cluster_lifted_off_and_frozen_eV": 13.28, "binding_of_that_frozen_cluster_to_the_slab_eV": 19.18, "distance_to_its_periodic_image_ang": 6.9, "atoms_from_its_middle_ang": ["Nb 2.04 0.56 -0.36", "Nb -2.04 -0.56 -0.28", "Nb -0.53 2.04 -0.28", "Nb 0.53 -2.04 -0.36", "Nb 0.00 0.00 1.27"], "nearest_slab_atoms_ang": ["Ir -0.74 -1.19 -2.36", "Ir 0.66 1.24 -2.36", "Ir 3.43 1.21 -2.39", "Ir 0.67 -3.58 -2.39", "Ir -2.05 1.19 -2.15", "Ir 2.04 -1.18 -2.24", "Ir -3.44 -1.17 -2.38", "Ir -0.71 3.57 -2.38"]}}, "lone_adatom": {"binding_against_the_free_atom_eV": {"r²SCAN+rVV10": 7.09, "RPBE": 6.58, "PBEsol": 7.79}, "in_r²SCAN+rVV10": {"each_atom's_nearest_in_the_slab_ang": ["Ir 2.40, Ir 2.40, Ir 2.40"], "heights_over_the_clean_slab's_highest_atom_but_H_ang": [1.82], "largest_move_of_a_slab_atom_but_H_ang": 0.15, "bader_charge_e": 1.2, "atoms'_Hirshfeld_moments_muB": [0.0], "moment_of_the_cell_muB": 0.0, "work_function_eV": 4.34}}, "free_atom's_unpaired_electrons": {"r²SCAN+rVV10": 5.0, "RPBE": 5.0, "PBEsol": 5.0}, "bulk_metal_cohesive_energy_eV": {"r²SCAN+rVV10": 6.76, "RPBE": 6.39, "PBEsol": 7.7}, "clean_slab_in_r²SCAN+rVV10": {"work_function_eV": 5.57}, "other_runs": "Those of the lone adatom, the clean slab and the other references are in this pair's record of two atoms, and each smaller cluster's in its own.", "notes_on_the_results": {"doubts": ["The program questioned the state or energy of the heaped cluster in r²SCAN+rVV10 (unconfirmed_state) and the free atom in PBEsol (fractionally_occupied_shell)."]}, "run_times": ["search for a cluster's structures on the learned potential PET-MAD-S v1.6.0 (69 atoms): 387 s on 8 vCPUs (AMD EPYC).", "search for a cluster's structures on the learned potential PET-OMat-S v1.0.0 (69 atoms): 213 s on 8 vCPUs (AMD EPYC).", "r²SCAN+rVV10 points of a first look at a cluster (first steps chosen on PET-MAD-S v1.6.0, corrected to them), in the DFT code, 7 runs (69 atoms): 18 to 23 s each on one H100.", "r²SCAN+rVV10 points of a first look at a cluster (first steps chosen on PET-OMat-S v1.0.0, corrected to them), in the DFT code, 5 runs (69 atoms): 17 to 26 s each on one H100.", "r²SCAN+rVV10 points that relax a cluster (first steps chosen on PET-MAD-S v1.6.0, corrected to them), in the DFT code (69 atoms): 18 s on one H100.", "r²SCAN+rVV10 points that relax a cluster, with the search for lower states (first steps chosen on PET-MAD-S v1.6.0, corrected to them), in the DFT code (69 atoms): 190 s on one H100.", "r²SCAN+rVV10 points that relax a cluster, with the search for lower states (first steps chosen on PET-OMat-S v1.0.0, corrected to them), in the DFT code (69 atoms): 224 s on one H100.", "RPBE points that relax a cluster, with the search for lower states (first steps chosen on PET-MAD-S v1.6.0, corrected to them), in the DFT code (69 atoms): 50 s on one H100.", "PBEsol points that relax a cluster, with the search for lower states (first steps chosen on PET-MAD-S v1.6.0, corrected to them), in the DFT code (69 atoms): 51 s on one H100.", "r²SCAN+rVV10 single points of a cluster lifted off its slab, with the search for lower states, in the DFT code, 2 runs (5 atoms): 19 to 21 s each on one H100.", "RPBE points that relax a cluster, with the search for lower states (first steps chosen on PET-OMat-S v1.0.0, corrected to them), in the DFT code (69 atoms): 33 s on one H100.", "PBEsol points that relax a cluster, with the search for lower states (first steps chosen on PET-OMat-S v1.0.0, corrected to them), in the DFT code (69 atoms): 32 s on one H100."]}